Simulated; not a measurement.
{"property": "ideal tensile strength", "host": "GaAs", "host_structure": "zinc-blende", "load": "tension along [1 1 1]", "guest": "Mn on 1 of 8 Ga sites", "cell": "Ga7MnAs8", "series": ["The ideal strength of zinc-blende GaAs in tension along [1 1 1], with a guest on 1 of 8 Ga sites", "The ideal strength of zinc-blende GaAs in tension along [1 1 1], by its share of Mn on Ga sites"], "definition": "The crystal is stretched along [1 1 1], which is z, with its atoms and the other five stresses relaxed. The x axis is along [1 -1 0]. The guests form an ordered, neutral superlattice, whether or not so much would dissolve. Its planes of guests can set the peak, so a random solution's strength may be quite different. The ideal strength is the first peak of the true stress against the engineering strain, along a path that keeps the cell's periodicity and the symmetry that the load leaves. It is an upper bound for a crystal with no defects, and real ones usually fail far below it.", "method": "r²SCAN, PBEsol and RPBE each relaxed the crystal and followed its own path, in VASP 6.6.1 (a patched build), in a cell of 16 atoms with 216 k-points and Gaussian smearing of 0.1 eV. All values are from plane waves to 600 eV and the PAW datasets Ga_h, Mn_sv_GW and As_d. Stresses were corrected for the basis's Pulay stress. An optimiser of ours relaxed whatever the load's symmetry leaves free, until what was left should change the stress by about 1% or 0.02 GPa, though a point, even the peak, can be some 6% high where the crystal is about to give way. The highest point was then nudged, within that symmetry, and relaxed again more tightly. A fall of under 2% or 0.1 GPa isn't counted as a peak. The peak is the highest calculated point, so its strain can be off by half a step, and its stress can be about 2% low. HSE06 is a single point at r²SCAN's peak, on 8 k-points. Its stress is the slope of its energy along that path, with r²SCAN's change to the finer mesh added, so it only estimates its own peak. The runs had collinear spin, from a moment on the guest. With no load, the cell was also relaxed from a shake, which found nothing over 0.015 eV lower. It was then relaxed with each unlike bond of the guest pulled open by 1 Å, which found nothing over 0.01 eV lower. The pure host's path, on its own usual k-mesh, was tested near its highest stress, and further back if it was unstable there. The test took the phonons by finite displacements (Phonopy), at the 16 wavevectors of a supercell of 32 atoms with 54 k-points, and long waves in every direction from the elastic constants under that stress. It misses instabilities at other wavevectors, and any that has healed by that strain. Wavevectors are in the conventional cell's reciprocal vectors. Gaps are those on the k-mesh. There is no spin–orbit coupling, zero-point motion or temperature.", "known_errors": "Values of this sort haven't been checked against measurements. In a sample of cases, a finer k-mesh with less smearing moved most peaks by under 1%, but several metals' by up to 7%. Where a curve pauses, the mesh can also decide whether that pause counts as the first peak, and so change the value severalfold. Single points in a second code, our DFT code, on the same structures gave most peak stresses within 2%, and all over 1 GPa within 6%. Where PBEsol's peak was estimated in the same way as HSE06's, as a test, it missed that functional's own by 1% at the median, but by over 10% in a few cases. With free carriers the first slope is less certain than the peak. On the finer mesh with less smearing it rose by 6% with B in Si, though it didn't move with Si in AlN.", "doubts": ["Some of these results are doubtful; see the notes after them."], "peak_stress_GPa": {"r2SCAN": 12.6, "PBEsol": 12.7, "RPBE": 9.42, "HSE06": 12.3}, "agreement": "The methods span 3.28 GPa, or 28% of their mean size.", "strain_at_the_peak_percent": {"r2SCAN": 16.6, "PBEsol": 17.5, "RPBE": 15.0}, "how_the_path_ends": {"r2SCAN, PBEsol and RPBE": "The stress passes through a smooth peak."}, "earlier_instability": "Whether a distortion that the path forbids sets in earlier wasn't tested. In r²SCAN, in the pure host, no tested phonon or long wave is clearly unstable at a strain of 15.0%, where the stress is 100% of its highest.", "pure_host_peak_stress_on_the_same_k_points_GPa": {"r2SCAN": 13.1, "PBEsol": 12.9, "RPBE": 9.57}, "change_from_the_pure_host_percent": {"r2SCAN": -4.0, "PBEsol": -1.0, "RPBE": -1.5}, "agreement_on_the_change": "A method is within 2 percentage points of zero, so the sign is unsure. The methods span 3 percentage points, or 138% of their mean size.", "unstrained_crystal": {"space_group": "F-43m (216)", "conventional_cell_to_which_the_indices_refer_as_a_mean_over_the_supercell": {"r2SCAN": {"a_ang": 5.678}, "PBEsol": {"a_ang": 5.654}, "RPBE": {"a_ang": 5.803}}, "volume_that_the_guest_adds_good_to_about_1_r2SCAN_ang3": 1.6, "guest_moment_r2SCAN_muB": 3.85, "structure_r2SCAN": {"cell_ang": [[-4.015, -2.318, 6.557], [4.015, -2.318, 6.557], [0.0, 4.636, 6.557]], "atoms_ang": ["As 0.000 0.000 2.461", "Ga 0.000 2.311 3.283", "As 0.000 2.316 5.736", "Ga 2.002 -1.156 3.283", "As 2.006 -1.158 5.736", "Ga 2.002 1.156 6.552", "As 2.008 1.160 9.015", "Ga -2.002 -1.156 3.283", "As -2.006 -1.158 5.736", "Ga -2.002 1.156 6.552", "As -2.008 1.160 9.015", "Ga 0.000 -2.311 6.552", "As 0.000 -2.319 9.015", "Ga 0.000 0.000 9.835", "As 0.000 0.000 12.295", "Mn 0.000 0.000 0.000"]}}, "path_r2SCAN": {"columns": ["strain_percent", "stress_GPa", "energy_meV_per_atom", "volume_change_percent", "strain_along_x_percent", "strain_along_y_percent", "the_Ga–As_bond_that_stretches_most_ang", "gap_eV", "moment_muB_per_cell"], "rows": ["0.0 | 0.01 | 0.0 | 0.0 | 0.0 | 0.0 | 2.463 | 0.0 | 4.0", "1.0 | 1.15 | 0.9 | 0.5 | -0.2 | -0.2 | 2.478 | 0.0 | 4.0", "2.5 | 2.74 | 4.9 | 1.3 | -0.6 | -0.6 | 2.5 | 0.0 | 4.0", "5.0 | 5.3 | 19.0 | 2.7 | -1.1 | -1.1 | 2.541 | 0.0 | 4.0", "7.5 | 7.67 | 41.6 | 4.3 | -1.5 | -1.5 | 2.59 | 0.0 | 4.01", "10.0 | 9.81 | 71.9 | 6.0 | -1.8 | -1.8 | 2.649 | 0.0 | 4.03", "12.5 | 11.5 | 108.6 | 7.9 | -2.1 | -2.1 | 2.721 | 0.0 | 4.05", "15.0 | 12.5 | 149.6 | 10.0 | -2.2 | -2.2 | 2.815 | 0.0 | 4.07", "16.6 | 12.6 | 176.7 | 11.4 | -2.3 | -2.3 | 2.895 | 0.0 | 4.09", "17.5 | 12.5 | 192.5 | 12.3 | -2.2 | -2.2 | 2.94 | 0.0 | 4.09", "18.8 | 12.2 | 213.5 | 13.5 | -2.2 | -2.2 | 3.017 | 0.0 | 4.11", "20.0 | 8.41 | 230.4 | 14.9 | -2.2 | -2.2 | 3.508 | 0.0 | 4.47"]}, "path_PBEsol_strain_percent_and_stress_GPa": "0.0 -0.01; 1.0 1.06; 2.5 2.54; 5.0 4.97; 7.5 7.23; 10.0 9.33; 12.5 11.1; 15.0 12.3; 17.5 12.7; 20.0 12.5; 22.5 6.76", "path_RPBE_strain_percent_and_stress_GPa": "0.0 0.0; 1.0 0.94; 2.5 2.26; 5.0 4.31; 7.5 6.16; 10.0 7.73; 12.5 8.91; 15.0 9.42; 17.5 9.25; 20.0 5.56", "at_the_highest_stress_r2SCAN": {"space_group": "R3m (160)", "stresses_xx_yy_zz_yz_xz_xy_GPa_tension_positive": [0.02, 0.02, 12.6, 0.0, 0.0, 0.0], "bonds_in_the_cell_with_their_lengths_unstrained_and_here_ang": ["4 Ga–As: 2.46 to 2.89", "3 Ga–As: 2.45 to 2.75", "1 Mn–As: 2.46 to 2.71", "3 Mn–As: 2.46 to 2.54", "6 Ga–As: 2.45 to 2.49", "6 Ga–As: 2.46 to 2.48", "3 Ga–As: 2.45 to 2.45", "6 Ga–As: 2.46 to 2.46"], "structure": {"cell_ang": [[-3.925, -2.266, 7.644], [3.925, -2.266, 7.644], [0.0, 4.532, 7.644]], "atoms_ang": ["As 0.000 0.000 2.936", "Ga 0.000 2.260 3.874", "As 0.000 2.314 6.628", "Ga 1.957 -1.130 3.874", "As 2.004 -1.157 6.628", "Ga 1.964 1.134 7.604", "As 1.980 1.143 10.499", "Ga -1.957 -1.130 3.874", "As -2.004 -1.157 6.628", "Ga -1.964 1.134 7.604", "As -1.980 1.143 10.499", "Ga 0.000 -2.268 7.604", "As 0.000 -2.286 10.499", "Ga 0.000 0.000 11.396", "As 0.000 0.000 14.285", "Mn 0.000 0.000 0.227"]}}, "gaps_there_on_HSE06's_mesh_eV": {"HSE06": 0.0, "r2SCAN": 0.0}, "notes_on_the_results": {"doubts": ["HSE06's estimate is rough, since on its coarser k-mesh the same estimate of r²SCAN's own stress is 7% off."]}, "run_times": ["r²SCAN relaxation of the crystal, in VASP, 2 runs (2 atoms): 92 to 220 s each on 16 vCPUs (AMD EPYC).", "r²SCAN relaxations of the crystal with its guest, in VASP (16 atoms): 3,648 s on 32 vCPUs (AMD EPYC).", "r²SCAN relaxation of the crystal, in VASP (16 atoms): 7,065 s on 32 vCPUs (Intel Xeon).", "r²SCAN relaxations along the path, in VASP, 13 runs (16 atoms): 1,225 to 12,762 s each on 32 vCPUs (AMD EPYC, Intel Xeon).", "r²SCAN relaxations along the path, in VASP, 3 runs (2 atoms): 482 to 1,261 s each on 16 vCPUs (AMD EPYC).", "r²SCAN phonons and stiffness of the unstrained crystal, in VASP (32 atoms): 3,883 s on 32 vCPUs (AMD EPYC).", "r²SCAN phonons and stiffness of the strained crystal, in VASP (32 atoms): 9,867 s on 32 vCPUs (AMD EPYC).", "HSE06 single point at the peak, in VASP (16 atoms): 6,292 s on 32 vCPUs (AMD EPYC).", "r²SCAN single point at the peak, in VASP (16 atoms): 409 s on 32 vCPUs (AMD EPYC).", "PBEsol relaxation of the crystal, in VASP (16 atoms): 685 s on 32 vCPUs (AMD EPYC).", "PBEsol relaxations along the path, in VASP, 4 runs (16 atoms): 1,495 to 2,410 s each on 32 vCPUs (AMD EPYC, Intel Xeon).", "PBEsol relaxation of the crystal, in VASP (2 atoms): 13 s on 16 vCPUs (AMD EPYC).", "PBEsol relaxations along the path, in VASP (2 atoms): 256 s on 16 vCPUs (AMD EPYC).", "RPBE relaxation of the crystal, in VASP (16 atoms): 685 s on 32 vCPUs (AMD EPYC).", "RPBE relaxations along the path, in VASP, 5 runs (16 atoms): 1,372 to 3,322 s each on 32 vCPUs (AMD EPYC).", "RPBE relaxation of the crystal, in VASP (2 atoms): 30 s on 16 vCPUs (AMD EPYC).", "RPBE relaxations along the path, in VASP (2 atoms): 300 s on 16 vCPUs (AMD EPYC)."]}